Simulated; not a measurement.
{"material": "Fd-3m NdMg₂(100) on I4₁/amd ZrSiO₄(110)", "family": "metals on semiconductors and insulators", "design": {"substrate": "ZrSiO4", "film": "NdMg2", "fit": 1}, "method": "One abrupt interface between two stoichiometric slabs in vacuum, at 0 K, with the film strained to the substrate. Indices are on the axes of each space group's standard setting. Each crystal was relaxed beforehand in r²SCAN+rVV10 in VASP. The learned potential PET-MAD ranked its faces and endings, and with D3 chose the arrangement, and but for magnetic metals and some other magnets set the film's thinning and inner displacements and each slab's far face, which DFT holds as they are. r²SCAN+rVV10 in our DFT code (PAW, 480 eV, dipole correction) relaxed up to 6 Å on each side of the interface, and the same atoms of each slab alone, for up to three pairs of endings. The values are those of the pair with the highest work of separation less the cost of its two cuts, which is the potential's less what the bare slabs gain in DFT. Band edges are those of the unstrained bulk crystals in HSE06, plus any spin–orbit shift from r²SCAN in VASP, lined up by the atoms' potentials in each slab's middle, and followed to the interface along any field there.", "check_against_measurements": {"summary": "The barriers were compared with published measurements on 249 pairs, whatever face was measured and with a pair's two barriers related by its measured gap, and were 0.45 eV off for electrons and 0.53 for holes (root mean square), with the largest misses on wide gaps. Their differences between two substrates under one metal beat predicting none, though for electrons only narrowly without the gaps of over 5 eV, but those between two metals on one substrate didn't: they were 0.44 eV off against 0.38, though 70% of those measured at 0.2 eV or more had the right sign. The works were compared with those of 62 pairs, mostly from liquid drops on ceramics or glass and then raised by 28% (the median by which the solid metals' calculated surface energies exceed their liquids' measured surface tensions), and were 0.76 J/m² too high on average, most of all on nitrides, SiC and diamond, and their differences were worse than predicting none (1.04 against 0.54 J/m²). The dipole is unchecked. Where two metals' barriers were calculated to differ by 0.65 eV or more, the measured difference was typically a third of that, so a ranking of metals is the calculation's, and may not hold in real contacts. The 25 electron barriers that were calculated at 0.6 eV or less, with 1.5 eV or more for holes, were 0.5 eV too low on average. About a fifth of the library was added after this comparison: most of its magnets, ordered alloys and semimetals, every crystal of over 24 atoms, and those with Pr, Nd or a noble gas. Eleven electron barriers with those metals, seven of them Cr's, were then 0.77 eV off, or 0.43 without Cr on BN, which was 2.2 eV too low. Three more were stopped unfinished.", "properties": {"electron barrier": {"bar": "missed, with an error in a change of substrate of 0.63 eV, against a bar of 0.40 and 1.31 for predicting no change", "least_change_taken_as_resolved": "0.65 eV"}, "hole barrier": {"bar": "missed, with an error in a change of substrate of 0.80 eV, against a bar of 0.40 and 1.71 for predicting no change", "least_change_taken_as_resolved": "0.8 eV"}}, "failed": {"a barrier's change between two metals on one substrate": "an error of 0.44 eV, against a bar of 0.40 and 0.38 for predicting no change", "work of separation": "an error in a change of 1.04 J/m², against a bar of 0.45 and 0.54 for predicting no change"}}, "known_limit": "Against measurements of liquid metals on crystals with a gap, this method's works of separation did worse than predicting no change. They are those of ideal, clean faces, and can be many times the measured ones, above all on diamond, SiC and nitrides.", "warnings": ["The 4f electrons of Nd are held in the core, as for a trivalent atom, by pslibrary's PAW files with an added f projector that was set by agreement with VASP.", "Nothing tests how far the two crystals would react in time, or whether this interface could be grown. Other faces, endings or oxygen contents can give very different values."], "substrate": {"formula": "ZrSiO4", "space_group": "I4_1/amd", "lattice_lengths_A": [6.605, 6.605, 5.99], "face": "(110)", "cells_in_the_ending": 1, "outer_planes_before_relaxing": "O₂, ZrSi at 0.9 Å, O₂ at 1.7 Å, O₂ at 2.3 Å", "on_the_relaxed_bare_face": "each element's outermost atom lies at a depth of 0.0 Å for O, 0.8 Å for Si and 1.0 Å for Zr", "hse06_gap_eV": 6.49, "r2scan_rvv10_gap_without_spin_orbit_coupling_eV": 5.27, "spin_orbit_coupling_included": true, "bare_ionisation_energy_eV": 9.27, "bare_electron_affinity_eV": 2.78}, "film": {"formula": "NdMg2", "space_group": "Fd-3m", "lattice_lengths_A": [8.653, 8.653, 8.653], "face": "(100)", "cells_in_the_ending": 1, "outer_planes_before_relaxing": "Nd, Mg₂ at 1.1 Å, Nd at 2.2 Å", "on_the_relaxed_bare_face": "each element's outermost atom lies at a depth of 0.0 Å for Nd and 0.7 Å for Mg", "note": "The lattice lengths are the unstrained crystal's, and the bare levels the strained film's.", "bare_work_function_eV": 3.03}, "fit": "3 cells of NdMg₂(100) on 4 of ZrSiO₄(110), with [011] along [001], in 111.9 Å² and 246 atoms; the film is strained by +1.8% and −2.1% in the plane and +0.1% along its normal", "values": {"electron_barrier_eV": 1.22, "hole_barrier_eV": 5.27, "work_of_separation_J_per_m2": 1.24, "shortest_distance_across_A": 2.0, "interface_dipole_eV": -0.97}, "standard_errors": {"work_of_separation_J_per_m2": 0.01, "electron_barrier_eV": 0.04, "hole_barrier_eV": 0.04, "interface_dipole_eV": 0.21, "shortest_distance_across_A": 0.03}, "definitions": {"electron_barrier_eV": "The substrate's conduction edge less the Fermi level.", "hole_barrier_eV": "The Fermi level less the substrate's valence edge.", "work_of_separation_J_per_m2": "The energy to part the interface into two relaxed slabs, with the film still strained.", "shortest_distance_across_A": "The shortest distance between an atom of the substrate and one of the film.", "interface_dipole_eV": "How far joining raises the film's levels against the substrate's, from where a common vacuum level puts them.", "standard_errors": "Rough allowances for tied endings, a field in a slab, charge in r²SCAN's bands or a semimetal's gap on the k-mesh. They aren't statistical, and leave out the method's own error."}, "search": ["the learned potential PET-MAD, with D3's dispersion, relaxed 30 placings of 3 pairs of endings, and has a work of separation of 1.39 J/m² for this one", "ZrSiO₄ ends, before relaxing and in one cell of its face, in O₂, ZrSi at 0.9 Å, O₂ at 1.7 Å, O₂ at 2.3 Å", "NdMg₂ ends, before relaxing and in one cell of its face, in Nd, Mg₂ at 1.1 Å, Nd at 2.2 Å", "the potential has no spin, and was given La in place of Nd"], "other_endings": ["in the same DFT with NdMg₂ ending in Mg₂, Nd at 1.1 Å, Mg₂ at 2.2 Å, which ranks 0.03 J/m² behind: electron barrier 1.29 eV, hole barrier 5.20 eV, dipole −0.54 eV and work of separation 1.22 J/m², with a bare work function of 3.52 eV for NdMg₂ and Mg–O nearest across (its joined cell's furthest atom, of Nd, moved 0.80 Å)", "in the same DFT with NdMg₂ ending in Mg, Nd at 1.1 Å, Mg₂ at 2.2 Å (the cut goes through a plane of Mg₂, and leaves it partly filled, with Mg), which ranks 0.06 J/m² behind: electron barrier 1.14 eV, hole barrier 5.35 eV, dipole −0.67 eV and work of separation 1.25 J/m², with a bare work function of 3.25 eV for NdMg₂ and Mg–O nearest across (its joined cell's furthest atom, of Mg, moved 2.64 Å; less sure, for a rearranged joined cell and a rearranged bare slab)", "another pair of endings ties with the first, in this ranking or in the potential's alone, so its values could have come first"], "bonding": "shortest distance across 2.00 Å (Mg–O, the film's atom first); contacts within 1.17 times their covalent radii and 0.7 Å of both atoms' shortest: Mg–O 4.5 per nm² at 2.00–2.23 Å, Nd–O 8.0 per nm² at 2.24–3.10 Å, Nd–Si 1.8 per nm² at 2.95–2.96 Å, Nd–Zr 0.9 per nm² at 3.26 Å, Mg–Zr 1.8 per nm² at 3.30–3.47 Å", "structure": {"cell_A": [[3.233, 5.042, 0.0], [-15.728, 10.084, 0.0], [0.0, 0.0, 44.8]], "symbols": "O O Zr Si O O O O Zr Si O O O O Zr Si O O O O Zr Si O O O O Zr Si O O O O Zr Si O O O O Zr Si O O O O Zr Si O O O O Zr Si O O O O Zr Si O O O O Zr Si O O O O Zr Si O O O O Zr Si O O O O Zr Si O O O O Zr Si O O O O Zr Si O O O O Zr Si O O O O Zr Si O O O O Zr Si O O O O Zr Si O O O O Zr Si O O O O Zr Si O O O O Zr Si O O O O Zr Si O O O O Zr Si O O O O Zr Si O O O O Zr Si O O O O Zr Si O O O O Zr Si O O O O Zr Si O O O O Zr Si O O O O Zr Si O O Mg Mg Nd Mg Mg Nd Mg Mg Nd Mg Mg Nd Mg Mg Nd Mg Mg Nd Mg Mg Nd Mg Mg Nd Mg Mg Nd Mg Mg Nd Mg Mg Nd Mg Mg Nd Mg Mg Nd Mg Mg Nd Mg Mg Nd Mg Mg Nd Mg Mg Nd Mg Mg Nd", "substrate_atoms": 192, "positions_from_the_learned_potential_A": [[-3.67, 6.14, 6.95], [-8.81, 8.98, 6.93], [-7.41, 10.08, 7.98], [-9.02, 7.56, 7.74], [-4.83, 7.28, 8.68], [-7.68, 7.86, 8.69], [-6.54, 5.46, 9.38], [-5.96, 9.67, 9.39], [-6.25, 7.56, 10.21], [-10.18, 10.09, 10.23], [-8.0, 6.4, 11.09], [-4.49, 8.72, 11.09], [-7.27, 8.72, 11.69], [-5.23, 6.41, 11.69], [-9.02, 7.56, 12.56], [-7.41, 10.08, 12.56], [-8.71, 9.65, 13.42], [-3.79, 5.48, 13.42], [-4.94, 8.0, 14.03], [-7.55, 7.12, 14.03], [-10.18, 10.08, 14.89], [-6.25, 7.56, 14.89], [-6.39, 8.93, 15.75], [-6.1, 6.2, 15.75], [-3.33, 6.2, 16.36], [-9.17, 8.93, 16.36], [-5.09, 5.04, 17.23], [-9.02, 7.56, 17.23], [-4.78, 7.12, 18.09], [-7.72, 8.0, 18.09], [-6.56, 5.48, 18.7], [-5.94, 9.65, 18.7], [-6.25, 7.56, 19.56], [-10.18, 10.08, 19.56], [-8.01, 6.41, 20.45], [-4.48, 8.73, 20.47], [-7.29, 8.74, 21.06], [-5.2, 6.4, 21.13], [-9.06, 7.58, 21.86], [-7.44, 10.1, 21.91], [-8.72, 9.68, 22.82], [-3.79, 5.48, 22.95], [-4.96, 8.06, 23.41], [-7.63, 7.24, 23.38], [-7.91, 5.16, 24.19], [-6.32, 7.71, 24.23], [-6.34, 9.05, 25.15], [-6.34, 6.38, 25.16], [-9.22, 6.14, 6.95], [-11.13, 14.02, 6.93], [-12.96, 10.08, 7.98], [-11.34, 12.6, 7.74], [-10.37, 7.28, 8.68], [-9.99, 12.9, 8.69], [-8.86, 10.5, 9.38], [-11.51, 9.67, 9.39], [-11.8, 7.56, 10.21], [3.23, 5.04, 10.23], [-10.32, 11.45, 11.09], [-10.04, 8.72, 11.09], [-12.81, 8.72, 11.69], [-7.54, 11.45, 11.69], [-11.34, 12.61, 12.56], [-12.95, 10.08, 12.56], [-14.26, 9.65, 13.42], [-6.1, 10.52, 13.42], [-10.49, 8.0, 14.03], [-9.87, 12.17, 14.03], [3.23, 5.04, 14.89], [-8.56, 12.61, 14.89], [-11.94, 8.93, 15.75], [-8.42, 11.24, 15.75], [-8.88, 6.2, 16.36], [-11.48, 13.97, 16.36], [-7.41, 10.08, 17.23], [-11.34, 12.61, 17.23], [-10.33, 7.12, 18.09], [-10.03, 13.04, 18.09], [-8.88, 10.52, 18.7], [-11.48, 9.65, 18.7], [-8.56, 12.61, 19.56], [3.23, 5.04, 19.56], [-10.32, 11.43, 20.45], [-10.05, 8.74, 20.45], [-12.81, 8.7, 21.05], [-7.58, 11.47, 21.06], [-11.34, 12.59, 21.83], [-12.96, 10.07, 21.88], [-14.24, 9.62, 22.75], [-6.16, 10.57, 22.8], [-10.52, 8.03, 23.42], [-9.94, 12.18, 23.42], [-10.23, 10.13, 24.2], [-11.87, 7.62, 24.24], [-11.96, 8.95, 25.18], [-8.43, 11.35, 25.21], [-11.53, 11.18, 6.95], [-0.95, 3.94, 6.93], [0.46, 5.04, 7.98], [-1.16, 2.52, 7.74], [-12.69, 12.32, 8.68], [0.18, 2.82, 8.69], [-14.41, 10.5, 9.38], [1.9, 4.63, 9.39], [1.62, 2.52, 10.21], [-2.32, 5.04, 10.23], [-0.14, 1.36, 11.09], [-12.36, 13.76, 11.09], [0.6, 3.68, 11.69], [-13.09, 11.45, 11.69], [-1.16, 2.52, 12.56], [0.46, 5.04, 12.56], [-0.85, 4.6, 13.42], [-11.65, 10.52, 13.42], [-12.81, 13.04, 14.03], [0.31, 2.08, 14.03], [-2.32, 5.04, 14.89], [1.62, 2.52, 14.89], [1.47, 3.89, 15.75], [-13.97, 11.24, 15.75], [-11.19, 11.24, 16.36], [-1.3, 3.89, 16.36], [-12.95, 10.08, 17.23], [-1.16, 2.52, 17.23], [-12.64, 12.17, 18.09], [0.15, 2.96, 18.09], [-14.42, 10.52, 18.7], [1.93, 4.6, 18.7], [1.62, 2.52, 19.56], [-2.32, 5.04, 19.56], [-0.13, 1.34, 20.46], [-12.35, 13.76, 20.44], [0.61, 3.66, 21.07], [-13.1, 11.44, 21.03], [-1.16, 2.52, 21.87], [0.46, 5.03, 21.91], [-0.84, 4.59, 22.76], [-11.7, 10.52, 22.79], [-12.78, 12.96, 23.37], [0.27, 2.07, 23.46], [-12.49, 15.01, 24.13], [-14.06, 12.49, 24.24], [1.56, 3.69, 25.24], [-14.06, 11.13, 25.14], [-1.35, 1.09, 6.95], [-3.26, 8.98, 6.93], [-5.09, 5.04, 7.98], [-3.47, 7.56, 7.74], [-2.51, 2.24, 8.68], [-2.13, 7.86, 8.69], [-0.99, 5.46, 9.38], [-3.65, 4.63, 9.39], [-3.93, 2.52, 10.21], [-4.63, 10.09, 10.23], [-2.45, 6.4, 11.09], [-2.18, 3.68, 11.09], [-4.95, 3.68, 11.69], [0.32, 6.41, 11.69], [-3.47, 7.56, 12.56], [-5.09, 5.04, 12.56], [-6.39, 4.6, 13.42], [1.76, 5.48, 13.42], [-2.63, 2.96, 14.03], [-2.0, 7.12, 14.03], [-4.63, 10.08, 14.89], [-0.7, 7.56, 14.89], [-4.08, 3.89, 15.75], [-0.55, 6.2, 15.75], [-1.01, 1.15, 16.36], [-3.62, 8.93, 16.36], [0.46, 5.04, 17.23], [-3.47, 7.56, 17.23], [-2.46, 2.08, 18.09], [-2.17, 8.0, 18.09], [-1.01, 5.48, 18.7], [-3.62, 4.6, 18.7], [-0.7, 7.56, 19.56], [-4.63, 10.08, 19.56], [-2.45, 6.39, 20.48], [-2.17, 3.68, 20.44], [-4.92, 3.66, 21.16], [0.33, 6.4, 21.06], [-3.44, 7.56, 21.96], [-5.05, 5.04, 22.01], [-6.35, 4.62, 22.9], [1.73, 5.45, 22.81], [-2.54, 2.93, 23.42], [-1.97, 7.14, 23.56], [-2.19, 4.99, 24.33], [-0.56, 7.45, 24.33], [-3.73, 3.68, 25.36], [-0.34, 6.03, 25.07], [-8.27, 12.39, 37.87], [-9.9, 9.86, 37.87], [-13.33, 10.28, 36.88], [-7.76, 10.27, 35.79], [-10.42, 11.98, 35.79], [-10.71, 8.61, 34.76], [-12.52, 11.55, 33.61], [-10.9, 14.07, 33.62], [-9.09, 11.13, 32.55], [-12.02, 9.45, 31.43], [-9.39, 7.77, 31.42], [-11.74, 12.79, 30.21], [-8.45, 12.36, 29.44], [-9.91, 9.82, 29.33], [-13.22, 10.08, 27.14], [-7.74, 9.81, 26.44], [-10.38, 11.67, 27.09], [-10.29, 7.89, 26.77], [-3.03, 9.03, 37.87], [-4.66, 6.5, 37.87], [-8.08, 6.92, 36.88], [-2.52, 6.91, 35.79], [-5.18, 8.62, 35.79], [-5.47, 5.25, 34.76], [-7.28, 8.18, 33.61], [-5.66, 10.71, 33.62], [-3.85, 7.77, 32.55], [-6.77, 6.09, 31.43], [-4.15, 4.41, 31.42], [-6.53, 9.57, 29.98], [-3.04, 8.95, 29.43], [-4.68, 6.53, 29.4], [-8.06, 6.77, 28.31], [-2.66, 6.82, 27.29], [-5.1, 8.68, 27.01], [-5.24, 4.99, 26.51], [2.21, 5.67, 37.87], [0.58, 3.14, 37.87], [-2.84, 3.56, 36.88], [-13.01, 13.64, 35.79], [0.06, 5.26, 35.79], [-0.23, 1.89, 34.76], [-2.03, 4.82, 33.61], [-0.42, 7.35, 33.62], [1.4, 4.41, 32.55], [-1.53, 2.72, 31.43], [-14.64, 11.13, 31.42], [-1.2, 6.1, 30.32], [2.21, 5.67, 29.2], [0.63, 3.15, 29.24], [-2.67, 3.56, 28.06], [-13.02, 13.75, 27.01], [-0.11, 5.37, 26.97], [-0.53, 2.22, 26.31]], "relaxed_positions_A": [[-3.67, 6.14, 6.95], [-8.81, 8.98, 6.93], [-7.41, 10.08, 7.98], [-9.02, 7.56, 7.74], [-4.83, 7.28, 8.68], [-7.68, 7.86, 8.69], [-6.54, 5.46, 9.38], [-5.96, 9.67, 9.39], [-6.25, 7.56, 10.21], [-10.18, 10.09, 10.23], [-8.0, 6.4, 11.09], [-4.49, 8.72, 11.09], [-7.27, 8.72, 11.69], [-5.23, 6.41, 11.69], [-9.02, 7.56, 12.56], [-7.41, 10.08, 12.56], [-8.71, 9.65, 13.42], [-3.79, 5.48, 13.42], [-4.94, 8.0, 14.03], [-7.55, 7.12, 14.03], [-10.18, 10.08, 14.89], [-6.25, 7.56, 14.89], [-6.39, 8.93, 15.75], [-6.1, 6.2, 15.75], [-3.33, 6.2, 16.36], [-9.17, 8.93, 16.36], [-5.09, 5.04, 17.23], [-9.02, 7.56, 17.23], [-4.78, 7.12, 18.09], [-7.72, 8.0, 18.09], [-6.56, 5.48, 18.7], [-5.94, 9.65, 18.7], [-6.25, 7.56, 19.56], [-10.18, 10.08, 19.56], [-8.01, 6.41, 20.43], [-4.48, 8.71, 20.42], [-7.26, 8.73, 21.04], [-5.22, 6.4, 21.05], [-9.04, 7.59, 21.89], [-7.42, 10.1, 21.9], [-8.71, 9.68, 22.78], [-3.79, 5.49, 22.83], [-4.98, 8.07, 23.31], [-7.63, 7.23, 23.4], [-7.85, 5.1, 24.16], [-6.26, 7.64, 24.2], [-6.28, 8.95, 25.17], [-6.12, 6.19, 24.91], [-9.22, 6.14, 6.95], [-11.13, 14.02, 6.93], [-12.96, 10.08, 7.98], [-11.34, 12.6, 7.74], [-10.37, 7.28, 8.68], [-9.99, 12.9, 8.69], [-8.86, 10.5, 9.38], [-11.51, 9.67, 9.39], [-11.8, 7.56, 10.21], [3.23, 5.04, 10.23], [-10.32, 11.45, 11.09], [-10.04, 8.72, 11.09], [-12.81, 8.72, 11.69], [-7.54, 11.45, 11.69], [-11.34, 12.61, 12.56], [-12.95, 10.08, 12.56], [-14.26, 9.65, 13.42], [-6.1, 10.52, 13.42], [-10.49, 8.0, 14.03], [-9.87, 12.17, 14.03], [3.23, 5.04, 14.89], [-8.56, 12.61, 14.89], [-11.94, 8.93, 15.75], [-8.42, 11.24, 15.75], [-8.88, 6.2, 16.36], [-11.48, 13.97, 16.36], [-7.41, 10.08, 17.23], [-11.34, 12.61, 17.23], [-10.33, 7.12, 18.09], [-10.03, 13.04, 18.09], [-8.88, 10.52, 18.7], [-11.48, 9.65, 18.7], [-8.56, 12.61, 19.56], [3.23, 5.04, 19.56], [-10.32, 11.45, 20.42], [-10.04, 8.72, 20.42], [-12.8, 8.71, 21.02], [-7.56, 11.46, 21.02], [-11.34, 12.59, 21.86], [-12.96, 10.08, 21.87], [-14.25, 9.62, 22.73], [-6.15, 10.58, 22.79], [-10.53, 8.04, 23.35], [-9.91, 12.2, 23.39], [-10.21, 10.13, 24.21], [-11.84, 7.62, 24.22], [-11.91, 8.96, 25.16], [-8.36, 11.37, 25.19], [-11.53, 11.18, 6.95], [-0.95, 3.94, 6.93], [0.46, 5.04, 7.98], [-1.16, 2.52, 7.74], [-12.69, 12.32, 8.68], [0.18, 2.82, 8.69], [-14.41, 10.5, 9.38], [1.9, 4.63, 9.39], [1.62, 2.52, 10.21], [-2.32, 5.04, 10.23], [-0.14, 1.36, 11.09], [-12.36, 13.76, 11.09], [0.6, 3.68, 11.69], [-13.09, 11.45, 11.69], [-1.16, 2.52, 12.56], [0.46, 5.04, 12.56], [-0.85, 4.6, 13.42], [-11.65, 10.52, 13.42], [-12.81, 13.04, 14.03], [0.31, 2.08, 14.03], [-2.32, 5.04, 14.89], [1.62, 2.52, 14.89], [1.47, 3.89, 15.75], [-13.97, 11.24, 15.75], [-11.19, 11.24, 16.36], [-1.3, 3.89, 16.36], [-12.95, 10.08, 17.23], [-1.16, 2.52, 17.23], [-12.64, 12.17, 18.09], [0.15, 2.96, 18.09], [-14.42, 10.52, 18.7], [1.93, 4.6, 18.7], [1.62, 2.52, 19.56], [-2.32, 5.04, 19.56], [-0.14, 1.35, 20.44], [-12.35, 13.75, 20.41], [0.62, 3.66, 21.06], [-13.1, 11.44, 21.0], [-1.17, 2.52, 21.91], [0.44, 5.03, 21.91], [-0.86, 4.58, 22.76], [-11.69, 10.54, 22.76], [-12.8, 12.97, 23.34], [0.27, 2.08, 23.45], [-12.5, 15.03, 24.18], [-14.06, 12.49, 24.23], [1.56, 3.66, 25.27], [-14.04, 11.12, 25.12], [-1.35, 1.09, 6.95], [-3.26, 8.98, 6.93], [-5.09, 5.04, 7.98], [-3.47, 7.56, 7.74], [-2.51, 2.24, 8.68], [-2.13, 7.86, 8.69], [-0.99, 5.46, 9.38], [-3.65, 4.63, 9.39], [-3.93, 2.52, 10.21], [-4.63, 10.09, 10.23], [-2.45, 6.4, 11.09], [-2.18, 3.68, 11.09], [-4.95, 3.68, 11.69], [0.32, 6.41, 11.69], [-3.47, 7.56, 12.56], [-5.09, 5.04, 12.56], [-6.39, 4.6, 13.42], [1.76, 5.48, 13.42], [-2.63, 2.96, 14.03], [-2.0, 7.12, 14.03], [-4.63, 10.08, 14.89], [-0.7, 7.56, 14.89], [-4.08, 3.89, 15.75], [-0.55, 6.2, 15.75], [-1.01, 1.15, 16.36], [-3.62, 8.93, 16.36], [0.46, 5.04, 17.23], [-3.47, 7.56, 17.23], [-2.46, 2.08, 18.09], [-2.17, 8.0, 18.09], [-1.01, 5.48, 18.7], [-3.62, 4.6, 18.7], [-0.7, 7.56, 19.56], [-4.63, 10.08, 19.56], [-2.46, 6.4, 20.43], [-2.16, 3.67, 20.42], [-4.91, 3.67, 21.06], [0.32, 6.4, 21.04], [-3.45, 7.56, 21.92], [-5.06, 5.04, 21.92], [-6.38, 4.6, 22.75], [1.72, 5.47, 22.81], [-2.59, 2.93, 23.41], [-2.01, 7.15, 23.43], [-2.28, 5.01, 24.29], [-0.66, 7.51, 24.29], [-3.93, 3.82, 25.21], [-0.53, 6.1, 25.08], [-8.26, 12.4, 37.92], [-9.89, 9.87, 37.92], [-13.32, 10.29, 36.93], [-7.75, 10.29, 35.84], [-10.41, 11.99, 35.84], [-10.7, 8.63, 34.81], [-12.51, 11.56, 33.66], [-10.89, 14.09, 33.66], [-9.08, 11.14, 32.6], [-12.01, 9.46, 31.48], [-9.39, 7.78, 31.47], [-11.72, 12.82, 30.25], [-8.41, 12.38, 29.43], [-9.91, 9.84, 29.34], [-13.11, 10.09, 27.14], [-7.71, 9.8, 26.4], [-10.36, 11.75, 27.08], [-10.29, 7.95, 26.72], [-3.02, 9.04, 37.92], [-4.65, 6.51, 37.92], [-8.07, 6.93, 36.93], [-2.51, 6.93, 35.84], [-5.17, 8.63, 35.84], [-5.46, 5.26, 34.81], [-7.27, 8.2, 33.66], [-5.65, 10.72, 33.66], [-3.84, 7.78, 32.6], [-6.76, 6.1, 31.48], [-4.14, 4.42, 31.47], [-6.53, 9.5, 30.09], [-3.05, 8.98, 29.48], [-4.66, 6.57, 29.45], [-8.02, 6.79, 28.43], [-2.6, 6.84, 27.23], [-5.07, 8.71, 27.03], [-5.24, 5.07, 26.64], [2.22, 5.68, 37.92], [0.59, 3.15, 37.92], [-2.83, 3.57, 36.93], [-13.0, 13.65, 35.84], [0.07, 5.27, 35.84], [-0.22, 1.9, 34.81], [-2.02, 4.84, 33.66], [-0.41, 7.36, 33.66], [1.41, 4.42, 32.6], [-1.52, 2.74, 31.48], [-14.63, 11.14, 31.47], [-1.26, 6.16, 30.34], [2.22, 5.69, 29.32], [0.68, 3.21, 29.37], [-2.57, 3.55, 28.17], [-12.93, 13.75, 27.03], [0.06, 5.42, 26.86], [-0.18, 2.16, 26.52]], "largest_force_eV_per_A": 0.065}, "run_times": ["structure search with the learned potential PET-MAD and D3 (246 atoms): 893 s on 16 vCPUs (AMD EPYC).", "r²SCAN+rVV10 potentials and edges of a bulk crystal in our DFT code (12 atoms): 5 s on 16 vCPUs (AMD EPYC).", "HSE06 band edges of a bulk crystal in our DFT code (12 atoms): 9 s on 16 vCPUs (AMD EPYC).", "r²SCAN+rVV10 relaxation of a slab in our DFT code, 8 runs (54 to 246 atoms): 138 to 3,792 s each on 16 vCPUs (AMD EPYC, Intel Xeon).", "r²SCAN+rVV10 single point of a slab in our DFT code, 3 runs (246 atoms): 242 to 358 s each on 60 vCPUs (Intel Xeon).", "r²SCAN+rVV10 single point of a slab in our DFT code, 4 runs (54 to 192 atoms): 67 to 317 s each on 16 vCPUs (Intel Xeon)."]}